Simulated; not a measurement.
{"series": "Competing phases: perovskite ATiO₃ with 5 Sn for Ti in 8 formula units, with its cations in a quasi-random order, stress-free", "what_changes": "A", "about": "These values are gathered from the members' own records, and the series may have further members that aren't given here. A pair of members is compared in the methods that have both. The methods disagree on it if two put it in opposite orders, each by more than any stated margin, and it's otherwise too close to tell if one is within that margin. Signs are counted likewise. A percentage is null where the mean size is within the margin. Agreement between methods doesn't show that they're right.", "quantities": [{"quantity": "its energy over the compounds into which it could split, in meV per formula unit", "methods_and_checks": ["DFT in VASP at 0 K, in small ordered cells, from structures that the learned potential PET-MAD proposed. Each functional has its own relaxations, but for HSE06, which is on the r²SCAN+rVV10 structures. For such cells it has no check against measurements. A doped cell is one arrangement in one shape of cell, either of which can decide the sign of a change."], "members": [{"member": "Ba", "note": "As the cell repeats, its remaining Ti atoms form endless sheets of sites under 4 Å apart.", "r²SCAN+rVV10": -3.0, "PBEsol": -2.5, "LDA": -1.1, "HSE06": -0.3}, {"member": "Ca", "note": "As the cell repeats, its remaining Ti atoms form endless sheets of sites under 4 Å apart.", "r²SCAN+rVV10": 36.7, "PBEsol": 37.7, "LDA": 39.8, "HSE06": 39.1}, {"member": "Sr", "note": "As the cell repeats, its remaining Ti atoms form endless sheets of sites under 4 Å apart.", "r²SCAN+rVV10": 30.5, "PBEsol": 35.7, "LDA": 37.1, "HSE06": 35.6}], "agreement": {"margin": 1.5, "all methods": {"on_each_member's_sign": {"agree": 2, "disagree": 0, "too_close_to_tell": 1}, "on_each_pair's_order": {"agree": 3, "disagree": 0}}, "PBEsol against r²SCAN+rVV10": {"on_each_member's_sign": {"agree": 3, "disagree": 0}, "on_each_pair's_order": {"agree": 3, "disagree": 0}, "mean_difference": 2.23, "mean_absolute_difference_as_percent_of_the_mean_size": 9.5, "mean_absolute_difference_in_changes_between_members_as_percent_of_their_mean_size": 11.8}, "LDA against r²SCAN+rVV10": {"on_each_member's_sign": {"agree": 2, "disagree": 0, "too_close_to_tell": 1}, "on_each_pair's_order": {"agree": 3, "disagree": 0}, "mean_difference": 3.87, "mean_absolute_difference_as_percent_of_the_mean_size": 16.5, "mean_absolute_difference_in_changes_between_members_as_percent_of_their_mean_size": 11.8}, "HSE06 against r²SCAN+rVV10": {"on_each_member's_sign": {"agree": 2, "disagree": 0, "too_close_to_tell": 1}, "on_each_pair's_order": {"agree": 3, "disagree": 0}, "mean_difference": 3.4, "mean_absolute_difference_as_percent_of_the_mean_size": 14.5, "mean_absolute_difference_in_changes_between_members_as_percent_of_their_mean_size": 6.8}}}]}